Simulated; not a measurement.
{"property": "segregation of a dopant, solute or vacancy to a planar fault", "host": "Ti", "host_structure": "hcp", "fault": "top of the slip by 1/3[-1 2 -1 0] on (1 0 -1 0)", "guest": "Co on a site of Ti", "series": ["Guests on sites of Ti at the top of the slip by 1/3[-1 2 -1 0] on (1 0 -1 0) in hcp Ti"], "definition": "A negative one means that the fault binds the guest. The crystal has slipped by 0.35 of the vector, where its energy is highest, so a negative one lowers the barrier to slip.", "method": "r²SCAN, with plane waves and PAW, in a fixed periodic cell of 144 sites, in which the faults lie 23 Å apart and the guest 11.0 Å from its images. The learned potential PET-MAD, which knows no charge, relaxed 15 starts, with the guest or its neighbours pushed off each site. r²SCAN relaxed every atom, from each ideal site and from a form off it, keeping each start's symmetry, with each atomic plane's centre held sideways. The plane waves faded out smoothly about a cutoff of 510 eV, with Gaussian smearing of 0.2 eV, and energies are taken to zero width. It was relaxed on 3×3×1 k-points, and its energy is on 6×6×2. The DFT code's search for lower electronic states ran on each final structure, on the coarser mesh, and included magnetic ones. PBEsol and RPBE repeated the main sites as single points on r²SCAN's structures, at 390 and 390 eV. The structures were scaled by 0.989 for PBEsol and 1.011 for RPBE, which brings the pure host to that functional's own volume. There is no spin–orbit coupling, and no vibration or temperature. Neighbours are listed out to 3.51 Å, or to 1.22 times the nearest one's distance if that is more. As the guest left the centre of a far site, it was also pushed that way at each site where it had stayed at the centre, and the opposite way to its move at every site, and relaxed again.", "known_errors": "These segregation energies haven't been checked against measurements. Wider or longer cells, or denser k-meshes, moved the energies of ten substitutional solutes in nonmagnetic elemental metals by 0.005 eV (5%) on average, and at most by 0.02. Larger cells weren't tried in compounds. A search with three times the starts and no symmetry changed one of 13 cases drawn at random, none of them an interstitial, by over 0.01 eV. That was Ni in TiN, by 0.06, which can leave its site in several directions. A metal's expansion is an estimate, corrected by the finer mesh's stress and a guessed stiffness, and can differ by 0.05 Å from its relaxed structure's.", "doubts": ["Some of these results are doubtful; see the notes after them."], "segregation_energy_on_the_site_nearest_the_fault's_middle_eV": {"PBEsol": -0.091, "RPBE": -0.045}, "lowest_site_near_the_fault": {"height_ang": -1.85, "segregation_energy_eV": {"PBEsol": -0.566, "RPBE": -0.521}}, "clean_fault_r2SCAN": {"energy_mJ_per_m2": 294, "expansion_along_the_normal_ang": 0.18, "volume_for_each_site_ang3": 17.45}, "perfect_crystal_r2SCAN": {"space_group": "P6_3/mmc (194)", "unstrained_cell_to_which_the_indices_refer": {"a_ang": 2.936, "b_ang": 2.936, "c_ang": 4.639, "alpha": 90.0, "beta": 90.0, "gamma": 120.0}, "bulk_modulus_at_fixed_shape_and_sites_GPa": 117}, "structures_r2SCAN": {"about": "The atoms are those nearest the guest, in Å from it, with z along the fault's normal.", "cell_ang": [[5.872, -9.278, 0.0], [5.872, 9.278, 0.0], [0.44, 0.0, 23.067]], "at_a_height_of_-0.81_ang": ["Co 0.000 0.000 0.000", "Ti 0.772 0.001 2.335", "Ti -2.591 0.001 -0.002", "Ti -0.803 -2.249 1.409", "Ti -0.803 2.253 1.412", "Ti -1.156 0.000 -2.637", "Ti 1.625 -2.156 -1.008", "Ti 1.635 2.163 -1.010", "Ti -1.164 2.376 -1.213", "Ti -1.170 -2.379 -1.215", "Ti 1.685 0.002 -2.733", "Ti 3.210 0.001 0.080", "Ti -2.235 0.002 2.605", "Ti 2.240 -2.340 1.633", "Ti 2.239 2.343 1.634", "Ti 0.241 -2.335 -3.651", "Ti 0.242 2.339 -3.650", "Ti 3.662 0.002 2.659", "Ti 0.273 -4.625 -0.136", "Ti 0.272 4.628 -0.138", "Ti -3.721 -2.320 1.537", "Ti -3.724 2.320 1.534", "Ti 0.677 2.276 4.090", "Ti 0.676 -2.273 4.091", "Ti -4.076 2.330 -1.123", "Ti -4.080 -2.327 -1.121", "Ti -4.116 0.001 -2.662", "Ti -2.675 -2.314 -3.632", "Ti -2.674 2.317 -3.631", "Ti -0.767 0.002 5.038"], "at_the_reference": ["Co 0.000 0.000 0.000", "Ti -1.434 0.000 2.174", "Ti 1.438 0.000 2.172", "Ti -1.439 -2.268 0.446", "Ti -1.439 2.268 0.446", "Ti 1.445 -2.269 0.446", "Ti 1.445 2.269 0.446", "Ti -2.931 0.000 -0.420", "Ti 2.938 0.000 -0.421", "Ti 0.003 -2.275 -2.006", "Ti 0.003 2.275 -2.006", "Ti -1.480 0.000 -2.817", "Ti 1.486 0.000 -2.817", "Ti 0.003 -2.325 3.045", "Ti 0.003 2.325 3.045", "Ti -2.962 -2.351 -2.068", "Ti -2.962 2.351 -2.068", "Ti 2.968 -2.351 -2.068", "Ti 2.968 2.351 -2.068", "Ti 0.004 4.587 -0.388", "Ti 0.004 -4.587 -0.388", "Ti 0.003 0.000 4.708", "Ti -2.936 -2.320 3.020", "Ti -2.936 2.320 3.020", "Ti 2.942 -2.320 3.019", "Ti 2.942 2.320 3.019", "Ti -4.384 0.000 2.146", "Ti 4.391 0.000 2.145", "Ti 4.407 -2.326 0.484", "Ti 4.407 2.326 0.484"]}, "notes_on_the_results": {"doubts": ["The guest lies 0.37 Å off its site at the reference, and not every direction was tried at each site. ", "In PBEsol the largest moments at the main sites are 0, 0 and 0 μB, unlike r²SCAN's, so its energies are of another magnetic state.", "In RPBE the largest moments at the main sites are 0.93, 0.68 and 0 μB, unlike r²SCAN's, so its energies are of another magnetic state.", "r²SCAN gave the host's atoms moments of up to 0.7 μB, though it isn't a magnet, and magnetised the fault even without a guest. It tends to overstate metals' magnetism."]}, "run_times": ["r²SCAN relaxation of the perfect crystal, in the DFT code (2 atoms): 17 s on 8 vCPUs (AMD EPYC).", "r²SCAN single points of the perfect crystal, in the DFT code (18 atoms): 259 s on 8 vCPUs (AMD EPYC).", "r²SCAN relaxations and single points along a slip, in the DFT code, 2 runs (18 atoms): 1,032 to 3,156 s each on 16 vCPUs (AMD EPYC).", "a search of a guest's sites and forms on the learned potential PET-MAD (144 atoms): 48 s on 16 vCPUs (Intel Xeon).", "r²SCAN runs of the wide cell without a guest, in the DFT code, 2 runs (144 atoms): 98 to 595 s each on 16 vCPUs (AMD EPYC).", "r²SCAN relaxation and single point of a guest at one site, in the DFT code (144 atoms): 5,019 s on 32 vCPUs (AMD EPYC 9755).", "r²SCAN relaxation and single point of a guest at one site, in the DFT code, 14 runs (144 atoms): 149 to 445 s each on one H100.", "PBEsol search for the perfect crystal's volume, in the DFT code (2 atoms): 5 s on 8 vCPUs (AMD EPYC).", "PBEsol single points on r²SCAN's structures, in the DFT code, 2 runs (144 atoms): 1,283 to 2,492 s each on 16 vCPUs (AMD EPYC, Intel Xeon).", "PBEsol single points on r²SCAN's structures, in the DFT code (144 atoms): 51 s on one H100.", "RPBE search for the perfect crystal's volume, in the DFT code (2 atoms): 7 s on 8 vCPUs (AMD EPYC).", "RPBE single points on r²SCAN's structures, in the DFT code, 3 runs (144 atoms): 35 to 84 s each on one H100."]}